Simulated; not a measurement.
{"material": "I4₁/amd Mg₂NF(101) on C2/c V₂Se₉(110)", "family": "junctions of semiconductors and insulators", "design": {"substrate": "V2Se9", "film": "Mg2NF", "fit": 1}, "method": "One abrupt interface between two stoichiometric slabs in vacuum, at 0 K, with the film strained to the substrate. Indices are on the axes of each space group's standard setting. Each crystal was relaxed beforehand in r²SCAN+rVV10 in VASP. The learned potential PET-MAD ranked its faces and endings, and with D3 chose the arrangement, and but for magnetic metals and some other magnets set the film's thinning and inner displacements and each slab's far face, which DFT holds as they are. r²SCAN+rVV10 in our DFT code (PAW, 480 eV, dipole correction) relaxed up to 6 Å on each side of the interface, and the same atoms of each slab alone, for up to three pairs of endings. The values are those of the pair with the highest work of separation less the cost of its two cuts, which is the potential's less what the bare slabs gain in DFT. Band edges are those of the unstrained bulk crystals in HSE06, plus any spin–orbit shift from r²SCAN in VASP, lined up by the atoms' potentials in each slab's middle, and followed to the interface along any field there.", "check_against_measurements": {"summary": "The valence offsets were compared with published measurements on 103 pairs, whatever face was measured, and the conduction offsets on 40, many of them derived from measured gaps. They were 0.91 and 0.93 eV off (root mean square). Half of the valence offsets were within 0.38 eV, but 19 missed by over 1 eV, and the worst by 3.9 eV. Sorted afterwards, those with a face that is said to be made neutral by a partly filled plane, or with a warning of a field, did no better than predicting no change, and those with a gap of over 6 eV were about 1.2 eV off. The work and the dipole are unchecked. About a fifth of the library was added after this comparison: most of its magnets, ordered alloys and semimetals, every crystal of over 24 atoms, and those with Pr, Nd or a noble gas.", "properties": {"valence offset": {"bar": "missed, with a mean error in a change of 0.92 eV, against a bar of 0.35 and 1.76 for predicting no change", "least_change_taken_as_resolved": "0.95 eV"}, "conduction offset": {"bar": "missed, with a mean error in a change of 0.70 eV, against a bar of 0.35 and 1.42 for predicting no change", "least_change_taken_as_resolved": "0.95 eV"}}}, "known_limit": "Our DFT code often warns that a k-mesh, which is shifted off Γ, lacks the crystal's symmetry. For 107 bulk crystals with that warning, the HSE06 gaps were within 0.1 eV of VASP's. Its effect on the slabs is untested.", "warnings": ["Nothing tests how far the two crystals would react in time, or whether this interface could be grown. Other faces, endings or oxygen contents can give very different values."], "caution": "Some of these results are doubtful; see the notes after them.", "substrate": {"formula": "V2Se9", "space_group": "C2/c", "lattice_lengths_A": [10.542, 12.554, 8.15], "face": "(110)", "cells_in_the_ending": 1, "outer_planes_before_relaxing": "Se, Se at 0.7 Å, VSe at 1.1 Å, Se₄ at 2.4 Å (the cut goes through a plane of Se₂, and leaves it partly filled, with Se)", "on_the_relaxed_bare_face": "each element's outermost atom lies at a depth of 0.0 Å for Se and 1.7 Å for V", "hse06_gap_eV": 1.53, "r2scan_rvv10_gap_without_spin_orbit_coupling_eV": 0.8, "spin_orbit_coupling_included": true, "bare_ionisation_energy_eV": 5.75, "bare_electron_affinity_eV": 4.22}, "film": {"formula": "Mg2NF", "space_group": "I4_1/amd", "lattice_lengths_A": [4.156, 4.156, 9.986], "face": "(101)", "cells_in_the_ending": 1, "outer_planes_before_relaxing": "MgF, MgN at 1.0 Å, MgN at 1.8 Å, MgF at 2.8 Å", "on_the_relaxed_bare_face": "each element's outermost atom lies at a depth of 0.0 Å for F, 0.4 Å for Mg and 1.2 Å for N", "note": "The lattice lengths are the unstrained crystal's, and the bare levels the strained film's.", "hse06_gap_eV": 3.67, "r2scan_rvv10_gap_without_spin_orbit_coupling_eV": 2.93, "spin_orbit_coupling_included": false, "bare_ionisation_energy_eV": 4.69, "bare_electron_affinity_eV": 1.01}, "fit": "3 cells of Mg₂NF(101) on 1 of V₂Se₉(110), with [13-1] along [001], in 66.6 Å² and 186 atoms; the film is strained by +3.2% and −4.2% in the plane and +1.5% along its normal", "values": {"valence_offset_eV": -0.73, "conduction_offset_eV": 1.41, "work_of_separation_J_per_m2": 0.4, "shortest_distance_across_A": 2.02, "interface_dipole_eV": -1.79, "alignment": "straddling (type I), with the lower conduction edge in V₂Se₉ and the higher valence edge in V₂Se₉"}, "standard_errors": {}, "definitions": {"valence_offset_eV": "The film's valence edge less the substrate's.", "conduction_offset_eV": "The film's conduction edge less the substrate's.", "work_of_separation_J_per_m2": "The energy to part the interface into two relaxed slabs, with the film still strained.", "shortest_distance_across_A": "The shortest distance between an atom of the substrate and one of the film.", "interface_dipole_eV": "How far joining raises the film's levels against the substrate's, from where a common vacuum level puts them."}, "search": ["the learned potential PET-MAD, with D3's dispersion, relaxed 32 placings, and has a work of separation of 0.50 J/m² for this one", "V₂Se₉ ends, before relaxing and in one cell of its face, in Se, Se at 0.7 Å, VSe at 1.1 Å, Se₄ at 2.4 Å (the cut goes through a plane of Se₂, and leaves it partly filled, with Se)", "Mg₂NF ends, before relaxing and in one cell of its face, in MgF, MgN at 1.0 Å, MgN at 1.8 Å, MgF at 2.8 Å"], "other_endings": [], "bonding": "shortest distance across 2.02 Å (N–Se, the film's atom first); contacts within 1.17 times their covalent radii and 0.7 Å of both atoms' shortest: N–Se 1.5 per nm² at 2.02 Å, Mg–Se 4.5 per nm² at 2.59–2.89 Å", "structure": {"cell_A": [[8.15, 0.0, 0.0], [-0.555, 8.178, 0.0], [0.0, 0.0, 57.6]], "symbols": "Se Se V Se Se Se Se Se V Se Se Se Se V Se Se Se Se Se V Se Se Se Se V Se Se Se Se Se V Se Se Se Se V Se Se Se Se Se V Se Se Se Se V Se Se Se Se Se V Se Se Se Se V Se Se Se Se Se V Se Se F Mg N Mg Mg N Mg F F Mg N Mg Mg N Mg F F Mg N Mg Mg N Mg F F Mg N Mg Mg N Mg F F Mg N Mg Mg N Mg F F Mg N Mg Mg N Mg F F Mg N Mg Mg N Mg F F Mg N Mg Mg N Mg F F Mg N Mg Mg N Mg F F Mg N Mg Mg N Mg F F Mg N Mg Mg N Mg F F Mg N Mg Mg N Mg F F Mg N Mg Mg N Mg F F Mg N Mg Mg N Mg F F Mg N Mg Mg N Mg F", "substrate_atoms": 66, "positions_from_the_learned_potential_A": [[5.01, 5.8, 6.78], [3.11, 3.16, 7.62], [5.43, 4.1, 8.44], [7.03, 5.81, 7.89], [1.71, 4.21, 9.2], [5.54, 1.68, 8.78], [2.64, 7.87, 9.36], [1.18, 0.81, 9.33], [3.16, 2.19, 9.97], [7.37, 3.02, 9.59], [4.41, 4.62, 10.4], [0.35, 6.11, 11.46], [6.15, 7.09, 11.47], [2.14, 0.2, 11.58], [4.25, 1.51, 12.12], [2.25, 2.63, 12.27], [7.84, 0.73, 12.42], [2.79, 6.32, 12.43], [6.31, 4.3, 13.59], [7.31, 6.61, 13.69], [1.61, 7.54, 14.06], [0.14, 4.53, 14.74], [5.24, 7.46, 14.84], [3.77, 4.44, 15.52], [6.21, 5.37, 15.89], [7.22, 7.68, 15.99], [2.58, 5.66, 17.15], [6.24, 3.07, 17.16], [3.7, 1.15, 17.36], [1.72, 2.32, 17.38], [3.79, 3.6, 18.01], [7.42, 4.9, 18.07], [5.0, 5.89, 18.12], [0.93, 7.55, 19.5], [7.21, 0.36, 19.56], [2.69, 1.66, 19.62], [4.77, 2.94, 20.25], [2.79, 4.11, 20.27], [0.25, 2.19, 20.47], [3.35, 7.78, 20.47], [6.86, 5.75, 21.64], [-0.28, 8.07, 21.74], [2.72, 0.82, 22.11], [0.69, 5.98, 22.79], [6.35, 0.74, 22.88], [4.32, 5.9, 23.57], [6.77, 6.83, 23.93], [0.18, 0.96, 24.04], [3.18, 7.22, 25.14], [6.76, 4.53, 25.21], [4.07, 2.73, 25.39], [2.12, 3.93, 25.67], [4.31, 5.13, 26.06], [-0.21, 6.33, 26.15], [5.58, 7.37, 26.12], [1.87, 0.85, 27.27], [7.2, 2.43, 29.15], [3.32, 3.17, 27.72], [5.33, 4.55, 28.27], [3.32, 5.66, 28.29], [1.08, 3.72, 29.51], [4.9, 1.09, 28.27], [7.25, 7.41, 29.57], [1.13, 1.24, 29.36], [3.55, 2.01, 29.92], [1.01, 7.74, 31.02], [6.58, 7.01, 50.82], [0.11, 5.9, 50.45], [4.27, 4.53, 49.67], [5.95, 3.42, 49.56], [5.64, 6.01, 49.06], [7.38, 4.95, 48.81], [3.48, 3.69, 47.87], [5.27, 2.69, 47.67], [5.25, 5.59, 46.86], [7.01, 4.56, 46.69], [3.1, 3.29, 45.83], [4.84, 2.22, 45.66], [4.5, 4.78, 45.02], [6.22, 3.71, 44.85], [7.57, 5.17, 44.04], [6.44, 6.87, 43.85], [4.13, 4.39, 42.95], [5.9, 3.36, 42.77], [7.24, 4.81, 41.95], [6.06, 6.47, 41.79], [3.37, 3.57, 41.13], [5.1, 2.51, 40.96], [6.44, 3.96, 40.15], [5.31, 5.66, 39.96], [3.0, 3.18, 39.06], [4.77, 2.15, 38.87], [6.12, 3.61, 38.06], [4.94, 5.26, 37.89], [7.5, 5.09, 37.23], [6.33, 6.75, 37.08], [5.33, 2.76, 36.21], [4.17, 4.44, 36.09], [7.07, 4.65, 35.24], [5.95, 6.37, 35.0], [4.95, 2.35, 34.15], [3.79, 4.02, 33.86], [6.43, 3.95, 33.27], [5.13, 5.51, 33.24], [6.39, 6.88, 32.35], [5.72, 0.3, 32.21], [4.23, 1.56, 50.82], [5.91, 0.45, 50.45], [1.36, 7.26, 49.67], [3.05, 6.14, 49.56], [3.29, 0.55, 49.06], [4.48, 7.68, 48.81], [0.58, 6.41, 47.87], [2.37, 5.41, 47.67], [2.9, 0.14, 46.86], [4.11, 7.29, 46.69], [0.2, 6.01, 45.83], [1.93, 4.95, 45.66], [1.59, 7.51, 45.02], [3.32, 6.44, 44.85], [4.66, 7.89, 44.04], [4.09, 1.42, 43.85], [1.22, 7.11, 42.95], [2.99, 6.09, 42.77], [4.33, 7.54, 41.95], [3.72, 1.02, 41.79], [0.47, 6.3, 41.13], [2.2, 5.23, 40.96], [3.54, 6.68, 40.15], [2.97, 0.21, 39.96], [0.1, 5.9, 39.06], [1.87, 4.88, 38.87], [3.21, 6.33, 38.06], [2.04, 7.99, 37.89], [4.6, 7.82, 37.24], [3.98, 1.3, 37.1], [2.42, 5.48, 36.21], [1.28, 7.17, 36.08], [4.14, 7.35, 35.26], [3.62, 0.92, 35.05], [2.03, 5.08, 34.12], [0.83, 6.71, 33.89], [3.46, 6.59, 33.35], [2.83, 0.04, 33.27], [4.12, 1.42, 32.49], [2.76, 2.94, 32.4], [1.33, 4.29, 50.82], [3.01, 3.18, 50.45], [7.17, 1.8, 49.67], [0.7, 0.69, 49.56], [0.39, 3.28, 49.06], [2.13, 2.23, 48.81], [6.38, 0.96, 47.87], [-0.53, 8.14, 47.67], [0.0, 2.86, 46.86], [1.76, 1.83, 46.69], [6.01, 0.56, 45.83], [7.18, 7.68, 45.66], [7.4, 2.05, 45.02], [0.98, 0.99, 44.85], [2.32, 2.44, 44.04], [1.19, 4.14, 43.85], [7.03, 1.66, 42.95], [0.65, 0.64, 42.77], [1.99, 2.09, 41.95], [0.81, 3.75, 41.79], [6.28, 0.85, 41.13], [7.45, 7.96, 40.96], [1.2, 1.23, 40.15], [0.07, 2.94, 39.96], [5.91, 0.45, 39.06], [7.12, 7.61, 38.87], [0.87, 0.88, 38.06], [7.84, 2.54, 37.89], [2.25, 2.37, 37.24], [1.08, 4.03, 37.08], [0.07, 0.03, 36.21], [7.08, 1.71, 36.11], [1.83, 1.88, 35.25], [0.71, 3.62, 35.02], [7.28, 7.8, 34.13], [6.68, 1.3, 33.85], [1.11, 1.14, 33.32], [-0.1, 2.74, 33.3], [1.14, 4.07, 32.41], [-0.29, 5.47, 32.37]], "relaxed_positions_A": [[5.01, 5.8, 6.78], [3.11, 3.16, 7.62], [5.43, 4.1, 8.44], [7.03, 5.81, 7.89], [1.71, 4.21, 9.2], [5.54, 1.68, 8.78], [2.64, 7.87, 9.36], [1.18, 0.81, 9.33], [3.16, 2.19, 9.97], [7.37, 3.02, 9.59], [4.41, 4.62, 10.4], [0.35, 6.11, 11.46], [6.15, 7.09, 11.47], [2.14, 0.2, 11.58], [4.25, 1.51, 12.12], [2.25, 2.63, 12.27], [7.84, 0.73, 12.42], [2.79, 6.32, 12.43], [6.31, 4.3, 13.59], [7.31, 6.61, 13.69], [1.61, 7.54, 14.06], [0.14, 4.53, 14.74], [5.24, 7.46, 14.84], [3.77, 4.44, 15.52], [6.21, 5.37, 15.89], [7.22, 7.68, 15.99], [2.58, 5.66, 17.15], [6.24, 3.07, 17.16], [3.7, 1.15, 17.36], [1.72, 2.32, 17.38], [3.79, 3.6, 18.01], [7.42, 4.9, 18.07], [5.0, 5.89, 18.12], [0.93, 7.55, 19.5], [7.21, 0.36, 19.56], [2.69, 1.66, 19.62], [4.77, 2.94, 20.25], [2.79, 4.11, 20.27], [0.25, 2.19, 20.47], [3.35, 7.78, 20.47], [6.86, 5.75, 21.64], [-0.28, 8.07, 21.74], [2.72, 0.82, 22.11], [0.69, 5.98, 22.79], [6.35, 0.74, 22.88], [4.32, 5.9, 23.57], [6.77, 6.83, 23.93], [0.18, 0.96, 24.04], [3.17, 7.18, 25.18], [6.81, 4.55, 25.24], [4.16, 2.72, 25.45], [2.19, 3.89, 25.66], [4.36, 5.14, 26.07], [-0.17, 6.39, 26.12], [5.59, 7.4, 26.13], [2.02, 0.86, 27.35], [7.33, 2.42, 29.01], [3.38, 3.16, 27.78], [5.39, 4.6, 28.3], [3.36, 5.69, 28.28], [1.22, 3.74, 29.5], [5.06, 1.08, 28.38], [7.5, 7.49, 29.88], [1.27, 1.25, 29.44], [3.68, 2.1, 29.98], [1.58, 7.61, 31.12], [6.47, 6.98, 50.82], [0.0, 5.87, 50.45], [4.16, 4.5, 49.67], [5.84, 3.39, 49.57], [5.53, 5.98, 49.07], [7.28, 4.92, 48.81], [3.37, 3.65, 47.88], [5.16, 2.66, 47.68], [5.14, 5.56, 46.87], [6.9, 4.53, 46.7], [3.0, 3.26, 45.84], [4.73, 2.19, 45.66], [4.39, 4.75, 45.02], [6.12, 3.68, 44.86], [7.46, 5.13, 44.04], [6.33, 6.84, 43.86], [4.02, 4.35, 42.96], [5.79, 3.33, 42.77], [7.13, 4.78, 41.96], [5.95, 6.44, 41.79], [3.27, 3.54, 41.13], [4.99, 2.48, 40.97], [6.34, 3.93, 40.15], [5.21, 5.63, 39.96], [2.9, 3.15, 39.07], [4.67, 2.12, 38.88], [6.01, 3.57, 38.06], [4.83, 5.23, 37.9], [7.39, 5.06, 37.23], [6.21, 6.73, 37.06], [5.24, 2.74, 36.23], [4.1, 4.44, 36.05], [7.0, 4.66, 35.2], [5.82, 6.34, 35.0], [4.81, 2.27, 34.18], [3.7, 3.97, 33.9], [6.37, 3.97, 33.22], [5.03, 5.47, 33.24], [6.26, 6.87, 32.35], [5.59, 0.26, 32.23], [4.12, 1.53, 50.82], [5.81, 0.42, 50.45], [1.26, 7.23, 49.67], [2.94, 6.11, 49.57], [3.19, 0.52, 49.07], [4.37, 7.65, 48.81], [0.47, 6.38, 47.88], [2.26, 5.38, 47.68], [2.79, 0.11, 46.87], [4.0, 7.26, 46.7], [0.09, 5.98, 45.84], [1.83, 4.92, 45.66], [1.49, 7.48, 45.02], [3.21, 6.41, 44.86], [4.56, 7.86, 44.04], [3.98, 1.39, 43.86], [1.12, 7.08, 42.96], [2.89, 6.06, 42.77], [4.23, 7.51, 41.96], [3.61, 0.99, 41.79], [0.37, 6.27, 41.13], [2.09, 5.2, 40.97], [3.44, 6.65, 40.15], [2.86, 0.18, 39.96], [-0.01, 5.87, 39.07], [1.76, 4.85, 38.88], [3.11, 6.3, 38.06], [1.93, 7.96, 37.9], [4.49, 7.79, 37.28], [3.88, 1.28, 37.11], [2.32, 5.45, 36.21], [1.24, 7.22, 35.98], [3.95, 7.34, 35.17], [3.53, 0.91, 35.12], [1.94, 5.05, 34.11], [0.64, 6.58, 33.9], [3.33, 6.49, 33.33], [2.65, -0.05, 33.01], [4.06, 1.44, 32.46], [2.65, 2.86, 32.47], [1.22, 4.26, 50.82], [2.9, 3.14, 50.45], [7.06, 1.77, 49.67], [0.59, 0.66, 49.57], [0.29, 3.25, 49.07], [2.03, 2.2, 48.81], [6.27, 0.93, 47.88], [-0.64, 8.11, 47.68], [-0.11, 2.83, 46.87], [1.66, 1.8, 46.7], [5.9, 0.53, 45.84], [7.07, 7.65, 45.66], [7.29, 2.02, 45.02], [0.87, 0.96, 44.86], [2.21, 2.41, 44.04], [1.08, 4.11, 43.86], [6.92, 1.63, 42.96], [0.54, 0.6, 42.77], [1.88, 2.06, 41.96], [0.71, 3.71, 41.79], [6.17, 0.82, 41.13], [7.34, 7.93, 40.97], [1.09, 1.2, 40.15], [-0.04, 2.91, 39.96], [5.8, 0.42, 39.07], [7.01, 7.58, 38.88], [0.76, 0.85, 38.06], [7.74, 2.51, 37.9], [2.15, 2.34, 37.28], [0.98, 3.99, 37.06], [-0.03, 0.01, 36.21], [7.01, 1.72, 36.07], [1.74, 1.77, 35.19], [0.61, 3.57, 35.01], [7.18, 7.78, 34.11], [6.57, 1.29, 33.86], [0.96, 1.12, 33.33], [-0.21, 2.72, 33.27], [1.06, 4.03, 32.37], [-0.37, 5.46, 32.39]], "largest_force_eV_per_A": 0.051}, "notes_on_the_results": {"warnings": ["Alone, the slab of V₂Se₉ has states deep in its gap, as a face that isn't fully reconstructed does. Its bare levels, the dipole and the work may therefore be far from a real surface's, and so may the line-up where the crystals hardly bond.", "The joined cell has next to no gap in r²SCAN, so the offsets depend on how the states there are filled.", "The joined cell has rearranged, moving an atom of Se in V₂Se₉ by 1.6 Å, and another search could end elsewhere."]}, "run_times": ["structure search with the learned potential PET-MAD and D3 (186 atoms): 648 s on 16 vCPUs (AMD EPYC).", "r²SCAN+rVV10 potentials and edges of a bulk crystal in our DFT code, 2 runs (8 to 22 atoms): 4 to 25 s each on 16 vCPUs (AMD EPYC, Intel Xeon).", "HSE06 band edges of a bulk crystal in our DFT code (22 atoms): 12 s on 60 vCPUs (AMD EPYC).", "HSE06 band edges of a bulk crystal in our DFT code (8 atoms): 4 s on 16 vCPUs (AMD EPYC).", "r²SCAN+rVV10 relaxation of a slab in our DFT code, 3 runs (66 to 186 atoms): 80 to 1,796 s each on 16 vCPUs (AMD EPYC, Intel Xeon).", "r²SCAN+rVV10 single point of a slab in our DFT code, 3 runs (66 to 186 atoms): 71 to 968 s each on 16 vCPUs (AMD EPYC, Intel Xeon)."]}